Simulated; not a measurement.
{"formula": "YTi2Al20", "space_group": "Fd-3m", "property": "Bader charges", "method": {"name": "r²SCAN, with Bader's analysis of the density", "program": "our DFT code", "known_error": "In our tests on over 100 crystals, our DFT code's and VASP's mean charges of an element differed by 0.01 e in the median, and by about 0.3 e at most, in perchlorates, where our DFT code's match a calculation with all the electrons."}, "notes": ["Sites are numbered by element in the order of the structure's list, and are given only where an element's atoms differ by 0.05 e or more.", "A Bader charge is not an oxidation state: in a salt it's usually smaller, and in an alloy it also counts how the atoms share the space.", "Our own script averages the atoms' charges, and gives any maximum of the density on a bond between two like atoms of a non-metal or metalloid to those atoms.", "Electrons between the atoms, as in an electride, count as an atom's unless the density has a maximum there."], "values": {"mean_charges_e": {"Y": 1.52, "Ti": 0.71, "Al": -0.15}, "charges_of_unlike_sites_e": {"Al1": -0.06, "Al2": -0.28, "Al3": -0.09}, "mean_basin_volumes_Å3": {"Y": 15.8, "Ti": 11.4, "Al": 17.4}}, "structure": {"origin_choice": 2, "cell": {"a": 14.566}, "sites": [["Y", "8a", 0.125, 0.125, 0.125], ["Ti", "16d", 0.5, 0.5, 0.5], ["Al", "16c", 0, 0, 0], ["Al", "48f", 0.4864, 0.125, 0.125], ["Al", "96g", 0.0595, 0.0595, 0.3249]], "relaxed_in": "r²SCAN", "starting_structure": "a guess, made by putting other elements into another crystal's structure, and relaxing or resizing it with learned potentials"}, "ground_state": {"method": "r²SCAN", "program": "our DFT code", "energy_above_hull_meV_per_atom": 2, "magnetic_order": "none"}, "run_times": {"this_property": ["Our DFT code, r²SCAN single point with Bader charges (46 atoms, 5×5×5 k-mesh): 39 s on 16 vCPUs (AMD EPYC)."]}}